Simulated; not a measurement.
{"formula": "LiPbP", "space_group": "R-3m", "property": "band gap", "method": {"name": "HSE06, without phonons or spin–orbit coupling, but for the values that name the coupling", "program": "dft", "known_error": "In our tests on 27 semiconductors to which it gave under 1 eV, HSE06 missed the measured gap by 0.2 eV on average."}, "notes": ["HSE06's band edges were sought on its k-mesh, at points where the ground state's bands lie at or near their edges, and where its own levels pointed to a narrower gap. So a place that symmetry doesn't fix is usually taken from those bands, and is only rough.", "The change that spin–orbit coupling makes to the gap is from HSE06 made self-consistent with it.", "In our tests on 16 gaps under 4 eV, HSE06 with the coupling was 0.2 eV narrower than measured on average, and it can be 1 eV narrower in an ionic crystal.", "Coordinates of k are in the reciprocal axes of the conventional cell."], "values": {"band_gap_eV": 0.41, "gap_type": "indirect", "valence_top_at": "Γ", "conduction_bottom_at": "near k = (0, 0.42, 0.84)", "least_direct_gap_eV": 0.52, "least_direct_gap_at": "Γ", "band_gap_with_spin_orbit_eV": 0.31, "gap_type_with_spin_orbit": "direct, or nearly so", "least_direct_gap_with_spin_orbit_eV": 0.31}, "structure": {"cell": {"a": 4.13, "c": 27.668}, "sites": [["Li", "6c", 0, 0, 0.1962], ["Pb", "6c", 0, 0, 0.3847], ["P", "6c", 0, 0, 0.1034]], "relaxed_in": "r²SCAN+rVV10", "starting_structure": "a guess, made by putting other elements into another crystal's structure, and relaxing or resizing it with learned potentials"}, "ground_state": {"method": "r²SCAN+rVV10", "program": "dft", "energy_above_hull_meV_per_atom": 0, "band_gap_eV": 0.26, "band_gap_with_spin_orbit_eV": 0.17, "magnetic_order": "none"}, "notes_on_the_results": {"notes": ["The coupling changes the ground state's gap by at most a third, and on average narrows its direct gaps by under a third of the least one, so the bands are taken not to be inverted by it."]}, "run_times": {"this_property": ["HSE06 single point with band energies, 2 runs (6 atoms, 121 k-points): 12 s (bands at 4 k-points) and 12 s (bands at 3 k-points) on 16 vCPUs (Intel Xeon).", "HSE06+SOC single point with band energies, 3 runs (6 atoms, 121 k-points): from 51 s (bands at 1 k-point) to 1.7 min (bands at 3 k-points) on 16 vCPUs (Intel Xeon), summing to 3.8 min.", "Together these used 67 vCPU-minutes."]}}